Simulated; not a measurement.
{"reaction": "InH2Cl + AlH3 → InH3 + AlH2Cl", "what": "Exchange of ligands in the gas: Cl on In changes places with H on the Al of AlH3.", "about": "One reaction of two uncharged molecules in the gas. The first is a precursor for atomic layer or chemical vapour deposition, a fragment of one or the product of its earlier exchanges, and the other a co-reactant, etchant, by-product or radical that it may meet. Such reactions run where doses overlap, and are only analogues of those on a surface. The reaction was listed by rule, so the same pair may react faster in another way, and its molecules may never have been made. Each is taken as a monomer, though some, such as BH3 and many of Al's, dimerise. Formulas show which atoms are joined, and no multiple bonds.", "method": {"program": "PySCF 2.15.1, in Gaussian basis sets with density fitting. Elements beyond Kr have scalar-relativistic core potentials, and lighter ones no relativity.", "search": "The learned potential OrbMol-v2 searched each molecule's shapes, conformers and spins. It sought the path from random guesses with the bonds half made, and by drawing the free molecules together, and followed each saddle down on both sides. Isomers of one complex are taken to interconvert freely.", "structures": "The lowest few forms of each molecule and the lowest path's saddles were relaxed in ωB97X-D3(BJ), in def2-TZVP with def2-SVP on C and H. So were that path's intermediates, and the reactants' complex and the deepest one where the potential binds them by over 34 kJ/mol, in one whole spin. That functional also gave the harmonic vibrations (by finite differences), the dipoles, the Mayer bond orders and the Hirshfeld charges, whose free atoms are spherical, spin-restricted Hartree–Fock ones.", "energies": "Single points on those structures in def2-TZVPD, with no counterpoise correction. ωB97M-V is the main method, and each molecule has the spin that is lowest in it. Open shells are unrestricted, and so is a singlet saddle, pair's complex or molecule with a partly filled d shell, where ωB97X-D3(BJ) finds that lower. Those states were tested for stability only in that functional, from which the others start. The d⁰ molecules of Cr, Ru and Os were tested too, unless a doubt says otherwise, but are taken as open shells only where all four functionals prefer that by 8 kJ/mol or more, since exact exchange favours it. Other singlet molecules are restricted and untested. r²SCAN has no exact exchange, and usually puts barriers too low. Spin–orbit coupling is left out, but for the levels of free O, OH and halogen atoms, which are from separate first-order PBE0 runs in our DFT code.", "CCSD(T)": "On restricted Hartree–Fock orbitals with a frozen core, in def2-TZVPP, plus MP2's change on going to def2-QZVPP. It isn't extrapolated to a complete basis. Transition metals' outer s and p shells, and the d shells of Ga to Br and In to I, are correlated in these valence bases with no counterpoise correction, which overbinds their saddles and complexes (by up to 26 kJ/mol, or 39%, in a few tests in MP2).", "thermal_terms": "Ideal gases at 1 bar, of rigid rotors with unscaled harmonic vibrations, each in one conformer. The entropy of modes under about 100 cm⁻¹ is damped by Grimme's formula. All the methods share these terms.", "rates": "Transition-state theory from the free reactants over each saddle, with Eckart's tunnelling. That is in series with their meeting, as hard spheres 5 Å across, and with the products' parting, by detailed balance with such a meeting (or for a single product, with its falling apart at kT/h). They're forward rates, in the limit of high pressure, with any complex in a steady state. An error of 10 kJ/mol changes one eightfold at 300 °C. The shared entropies' error can be tenfold too, and isn't in the spread."}, "known_errors": ["Against measurements on small molecules, ωB97M-V missed three of our five marks. Its reaction enthalpies are off by 7 kJ/mol on average (8%) in 27 cases with no transition metal, which passed, and by 20 (24%) in 14 with one, which missed. Its 16 rates of abstraction are off threefold on average, which passed. Its 12 other rates are off twentyfold, and their changes between like cases by 106%, which missed. The worst are its only two of transition metals: Ti(NMe2)4 with NH3 is ten million times too slow, for no known reason, and Fe(CO)4 with H2, which changes spin, 20,000 times too fast. Its 20 activation energies are off by 7 kJ/mol (42%), which missed. In that order CCSD(T), which lacks that Ti case, is off by 6%, 16%, elevenfold, eightfold and 21%. Four more cases have no calculated rate. Nearly all the rates are of silanes and germanes, and none is of Mo, W, Ru, Rh or Ir, nor of an exchange between centres, a silylation, an addition to an oxo or a transfer of O.", "In 47 random cases with a rate, most of them small, a separate search from other random starts gave one over ten times higher in 1 (2%), by 300,000 times, and over ten times lower in 2.", "DFT refines only the potential's lowest saddle for a stage, unless that fails. "], "molecules": {"InH2Cl": {"spin": "singlet", "reacting_bonds": ["In–Cl 2.33 Å, order 0.96"], "charges_e": ["In +0.55"], "dipole_D": 2.86, "symmetry_number": 2}, "AlH3": {"spin": "singlet", "reacting_bonds": ["Al–H 1.59 Å, order 0.95"], "charges_e": ["Al +0.49"], "dipole_D": 0.0, "symmetry_number": 6}, "InH3": {"spin": "singlet", "reacting_bonds": ["In–H 1.72 Å, order 0.96"], "charges_e": ["In +0.45"], "dipole_D": 0.0, "symmetry_number": 6}, "AlH2Cl": {"spin": "singlet", "reacting_bonds": ["Al–Cl 2.10 Å, order 1.18"], "charges_e": ["Al +0.52"], "dipole_D": 1.3, "symmetry_number": 2}}, "reaction_enthalpy_at_298_K_kJ_mol": {"ωB97M-V": -40.0, "PW6B95-D3(BJ)": -36.5, "PBE0-D3(BJ)": -37.9, "r²SCAN-D4": -39.2, "CCSD(T)": -37.1, "range": "3.5 kJ/mol, 9% of their mean size", "signs": "agree"}, "of_which_zero_point_kJ_mol": -0.3, "reaction_entropy_at_298_K_J_mol_K": -1.1, "ωB97M-V_reaction_free_energy_at_1_bar_kJ_mol": {"100 °C": -39.6, "200 °C": -39.5, "300 °C": -39.3, "400 °C": -39.2}, "paths": [{"whole_spin": "singlet", "tries": 64, "path": "The lowest found. A lower one may exist.", "stages": [{"no_barrier": "On the potential the free reactants can fall together into the products' complex with no barrier. ωB97X-D3(BJ) single points at 22 places on that approach, from +0 to -174 kJ/mol over those molecules in their lowest spins, show none over 4 kJ/mol, though one between two of them wouldn't show, and that functional and basis tend to bind more than ωB97M-V does."}], "lowest_complexes_found": [{"what": "the products' complex", "enthalpy_over_the_free_reactants_at_298_K_kJ_mol": {"ωB97M-V": -142.1, "PW6B95-D3(BJ)": -147.4, "PBE0-D3(BJ)": -152.2, "r²SCAN-D4": -157.0, "range": "14.9 kJ/mol, 10% of their mean size", "signs": "agree"}, "entropy_at_298_K_J_mol_K": -142.4, "parting": ["In–Cl 4.09 Å, order 0.00", "Al–H 3.72 Å, order 0.00"], "forming": ["In–H 1.70 Å, order 0.96", "Al–Cl 2.10 Å, order 1.14"], "other_bonds_between_the_two": ["In–Al 2.74 Å, order 0.33", "In–H 1.94 Å, order 0.37", "H–Al 1.72 Å, order 0.57"], "charge_on_the_first_reactants_atoms_e": 0.01}, {"what": "the reactants' complex", "enthalpy_over_the_free_reactants_at_298_K_kJ_mol": {"ωB97M-V": -90.9, "PW6B95-D3(BJ)": -98.0, "PBE0-D3(BJ)": -101.8, "r²SCAN-D4": -104.2, "range": "13.3 kJ/mol, 13% of their mean size", "signs": "agree"}, "entropy_at_298_K_J_mol_K": -140.4, "parting": ["In–Cl 2.32 Å, order 0.97", "Al–H 1.75 Å, order 0.53"], "forming": ["In–H 1.91 Å, order 0.41", "Al–Cl 4.14 Å, order 0.00"], "other_bonds_between_the_two": ["In–Al 2.72 Å, order 0.34", "H–Al 1.75 Å, order 0.53"], "charge_on_the_first_reactants_atoms_e": 0.04}]}], "rates": {"no_saddle": "The methods enter only by the reaction's free energy, so their agreement says nothing of the rate's error.", "°C": [100, 200, 300, 400], "log10_rate_constant_cm3_per_molecule_and_s": {"hard spheres": [-9.4, -9.3, -9.3, -9.2]}, "ωB97M-V_log10_chance_per_collision": [0.0, 0.0, 0.0, 0.0], "ωB97M-V_limited_at_300_°C_by": "the reactants' meeting, so this is only a ceiling, and the need to line up can make the real rate far lower"}, "run_times": ["search over shapes, conformers and spins, with the learned potential OrbMol-v2, 4 runs (4 atoms): 9 to 14 s each on 4 vCPUs (AMD EPYC, Intel Xeon).", "ωB97X-D3(BJ) relaxations and vibrations, and single points in four functionals, in PySCF, 4 runs (4 atoms): 15 to 42 s each on 4 vCPUs (AMD EPYC, Intel Xeon).", "search for a reaction's path, with the learned potential OrbMol-v2 (8 atoms): 115 s on 16 vCPUs (AMD EPYC).", "ωB97X-D3(BJ) single points along a path, in PySCF (8 atoms): 109 s on 4 vCPUs (AMD EPYC).", "ωB97X-D3(BJ) relaxation of a complex, its vibrations, and single points in four functionals, in PySCF, 2 runs (8 atoms): 214 to 216 s each on 4 vCPUs (AMD EPYC).", "CCSD(T) in a triple-zeta basis, and MP2 in that and a quadruple-zeta one, in PySCF, 4 runs (4 atoms): 7 to 26 s each on 4 vCPUs (AMD EPYC, Intel Xeon)."]}